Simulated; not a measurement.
{"model": "It's a periodic stack at 0 K, which starts as one domain with abrupt, coherent interfaces, though the search may move their outermost anions. One slab of the electrode joins the film's top to the next image's bottom, which shorts the capacitor. The cell's area is 45.7 Å², each plane has 4 of the film's cations, and the electrodes are strained onto it. Unless a change is named, the film starts stoichiometric, with each face ending in a whole plane of O, one for each outermost cation. Its polar axis is at about 55° to its normal. Polarisation is counted from the cubic fluorite's, with every O kept between its two planes of cations.", "method": "Plane-wave PAW DFT in VASP 6.6.1 at 520 eV, with 4 irreducible k-points, Gaussian smearing of 0.15 eV and no spin. For each face the learned potential PET-MAD proposed structures, from a basin-hopping search of the registry and the outermost atoms' places, at one orientation of the electrode. Where it found several low ones, they were ranked by three DFT steps each, in a film of 4 cation planes whose middle was held as in the bulk. The whole stack's atoms and its third cell vector were then relaxed in r²SCAN+rVV10, with PET-MAD proposing the steps. Every other method is a single point on that structure. In that relaxed stack PET-MAD tried 2 anions to take. After three DFT steps its best starts had 0.00 eV (where the defect left its sort of site) and 1.18 eV (from the unrelaxed site) (where the defect left its sort of site) over the one that was relaxed in r²SCAN+rVV10, as a neutral cell. The defect repeats every 46 Å² (2.2×10¹⁴ cm⁻²), with its nearest image 7.2 Å away. A defect can trade electrons with the electrodes, and a charged one is then a sheet of charge, which can cost more than a dilute one would. The O goes to O₂ at 0 K, with no zero-point energy or correction of the molecule's binding. Where atoms took each other's sites, the defect is given where it ended. The emptied site is carried with the cation planes beside it. The bands' shifts are those of the electrostatic potential at the cations. A barrier is the distance from the Fermi level to the film's band edge, extrapolated to its outermost cations along the straight line of the electrostatic potential at its middle's atoms, whose slope is the field. In a polar (001) fluorite that line is fitted with a tail from each face, which falls to 31% a plane, so its field is the one that the middle would have without the faces' distortions. r²SCAN+rVV10's edges are those of a crystal that repeats the film's middle, on a Γ-centred mesh and without spin–orbit coupling. A layer's offset is null where it lacks a fifth or more of the bulk's anions.", "known_errors": "These energies have no measured values to be checked against. Faces of nearly the same energy can have very different barriers, and the search can miss a lower one. Between HfO₂, Hf₀.₅Zr₀.₅O₂ and ZrO₂ on one electrode, beyond the usual shift between those films, 30% of the barriers differed by over 0.25 eV (14% of their mean), and the worst by 2.5 eV, which can reverse the change on switching. So such a difference may come from the face that was found, and not from the film or electrode.", "numerical_checks": "The relaxation took 5 DFT points, and left a largest force of 0.012 eV/Å. A single point with spin ended with no moment over 0.05 µB.", "doubts": ["Some of these results are doubtful; see the notes after them."], "the_film's_bulk": {"lattice": "stress-free", "atoms_in_its_cell": 12, "that_cell's_r²SCAN+rVV10_edges_A": [5.269, 5.059, 5.081], "angles_deg": [90.0, 90.0, 90.0], "gaps_eV": {"r²SCAN+rVV10": 4.39, "PBEsol": 3.83, "LDA": 3.79, "RPBE": 3.93, "TASK": 5.1, "HSE06": 5.53}, "the_polar_phase's_r²SCAN+rVV10_polarisation_across_the_film_uC_per_cm2": 31.7, "its_PBEsol_optical_permittivity": 5.53}, "the_electrodes": {"crystal": "hcp Ru", "face": "Ru(0001)", "r²SCAN+rVV10_bulk_a_b_c_A": [2.699, 2.699, 4.255], "principal_strains_to_fit_the_film_percent": [3.1, 0.4], "atomic_planes": 6, "atoms_in_its_first_plane": {"Ru": 7}}, "without_the_defect": {"outcome": "It stays polar, with 112% of the bulk's polarisation across its middle.", "r²SCAN+rVV10_barriers_at_the_bottom_and_top_eV": {"for_electrons": [1.63, 1.86], "for_holes": [2.75, 2.52]}, "r²SCAN+rVV10_upward_field_MV_per_cm": 1.5}, "r²SCAN+rVV10_surroundings": {"the_emptied_site": {"height_above_the_bottom_cation_plane_A": -0.98, "its_nearest_atoms_before_A": "Ru 1.98; Zr 2.05; Zr 2.05; O 2.48; O 2.58; O 2.68; O 2.78; O 2.91", "and_after_A": "Ru 1.75; Zr 2.06; Zr 2.12; O 2.25; O 2.54; O 2.55; O 2.85; O 2.98"}, "electrons_that_the_electrode's_own_atoms_gain_at_the_bottom_and_top_by_Bader": [0.86, 0.02], "cation_planes_from_the_bottom": {"height_A": [0.0, 2.98, 5.94, 8.9, 11.86, 14.8], "cations'_offset_above_their_layer's_anions_A": [0.16, 0.19, 0.19, 0.19, 0.19, 0.24], "that_offset_in_the_bulk_A": [0.17, 0.17, 0.17, 0.17, 0.17, 0.17], "states_at_the_Fermi_level_per_eV_and_cation": [0.11, 0.0059, 0.00031, 0.00035, 0.0059, 0.12], "cations'_mean_Bader_charge_e": [2.5, 2.68, 2.68, 2.68, 2.68, 2.52], "that_offset_without_the_defect_A": [0.17, 0.19, 0.18, 0.19, 0.18, 0.23], "the_defect's_shift_of_the_bands_against_the_Fermi_level_eV": [-0.03, -0.12, -0.08, -0.04, -0.02, 0.01]}}, "r²SCAN+rVV10_structure": {"formula": "O47Zr24Ru42", "cell_A": [[-3.504, 6.256, 0.0], [-7.305, 0.0, 0.0], [1.747, 1.407, 30.713]], "only_these_atoms_are_printed": "those within 4.5 Å of the defect", "the_emptied_site_x_y_z_A": [-7.85, 4.45, -0.98], "atoms_x_y_z_A": "Ru -8.38 6.25 -4.79; Ru -6.36 4.47 -4.76; Ru -8.99 3.58 -4.74; Ru -5.90 2.99 -2.80; Ru -3.82 1.15 -2.78; Ru -6.32 0.38 -2.75; Ru -1.16 2.03 -2.74; Ru -7.89 4.73 -2.71; Ru -3.26 3.88 -2.70; Ru -5.39 5.61 -2.67; O -1.11 1.53 -0.75; O -5.69 1.13 -0.67; O -3.35 4.14 -0.62; O -5.53 5.31 -0.35; Zr -3.50 6.15 -0.09; Zr -3.80 0.03 -0.07; Zr -5.22 3.15 -0.02; Zr -8.99 3.19 0.18; O -3.50 1.96 0.56; O -8.89 5.31 0.82; O -7.00 3.04 0.96; O -4.60 3.74 2.00; O -6.80 6.25 2.16; O -1.85 3.21 2.30; Zr -8.67 5.29 3.00"}, "notes_on_the_results": {"doubts": ["The vacancy has moved from the sort of site that it was made on, which a neighbour filled, so its energy and surroundings are those of the site where it ended."]}, "run_times": ["r²SCAN+rVV10 relaxation of the film's bulk crystal in VASP (12 atoms): 715 s on 32 vCPUs (AMD EPYC).", "r²SCAN+rVV10, PBEsol, LDA, RPBE, TASK band edges of the film's bulk crystal in VASP (12 atoms): 106 s on 32 vCPUs (AMD EPYC).", "HSE06 band edges of the film's bulk crystal in VASP (12 atoms): 2,530 s on 32 vCPUs (AMD EPYC).", "r²SCAN+rVV10 Berry phases and PBEsol optical permittivity of the film's bulk crystal in VASP (12 atoms): 964 s on 32 vCPUs (AMD EPYC).", "r²SCAN+rVV10 relaxation of an electrode's bulk crystal in VASP (2 atoms): 217 s on 16 vCPUs (AMD EPYC).", "r²SCAN+rVV10 relaxation and single points of a molecule in VASP (2 atoms): 313 s on 16 vCPUs (AMD EPYC).", "search for an interface's structure with the learned potential PET-MAD, 2 runs (78 atoms): 400 to 442 s each on 32 vCPUs (AMD EPYC).", "first relaxation of a capacitor with the learned potential PET-MAD, 5 runs (90 to 114 atoms): 13 to 20 s each on 8 vCPUs (AMD EPYC, Intel Xeon).", "r²SCAN+rVV10 relaxation of a capacitor in VASP, with steps from PET-MAD, 10 runs (90 to 114 atoms): 1,724 to 5,675 s each on 32 vCPUs (AMD EPYC, Intel Xeon).", "search for a defect's site with the learned potential PET-MAD (114 atoms): 145 s on 32 vCPUs (Intel Xeon).", "r²SCAN+rVV10 single point of a capacitor in VASP, with Bader charges by critic2, 2 runs (113 to 114 atoms): 679 to 928 s each on 32 vCPUs (AMD EPYC).", "PBEsol, LDA, RPBE single points of a capacitor in VASP, 2 runs (113 to 114 atoms): 1,067 to 1,164 s each on 32 vCPUs (AMD EPYC, Intel Xeon).", "PBEsol single point of a capacitor in VASP, 2 runs (113 to 114 atoms): 878 to 900 s each on 32 vCPUs (AMD EPYC).", "r²SCAN+rVV10 single point of a capacitor with spin in VASP, 2 runs (113 to 114 atoms): 1,905 to 2,645 s each on 32 vCPUs (AMD EPYC, Intel Xeon).", "TASK single point of a capacitor in VASP (114 atoms): 1,017 s on 32 vCPUs (AMD EPYC).", "r²SCAN+rVV10 band edges and Berry phase of a crystal that repeats the film's middle in VASP (12 atoms): 120 s on 32 vCPUs (AMD EPYC)."]}